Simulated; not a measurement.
{"series": "Core-level shifts of the host's atoms around a guest on a site of O next to Ti on a site of Ga in β-Ga₂O₃", "what_changes": "the guest and the charge, and with them at times the shape or the kind of site", "about": "These values are gathered from the members' own records, and the series may have further members that aren't given here. A pair of members is compared in the methods that have both. The methods disagree on it if two put it in opposite orders, each by more than any stated margin, and it's otherwise too close to tell if one is within that margin. Signs are counted likewise. A percentage is null where the mean size is within the margin. Agreement between methods doesn't show that they're right.", "quantities": [{"quantity": "the Ga 2p shift of the defect's own Ga, or else of the one whose bonds it changes most, or if our count of bonds finds none, of the one within 5.5 Å that has the largest initial-state shift, against its own site in the perfect crystal (or, if it's on none, the mean of the sites), in eV", "methods_and_checks": ["Each is a ΔSCF shift in VASP, with a whole core hole, on r²SCAN's structure in a cell of 170 sites, and is positive for a higher binding energy. A small v is a vacancy. This method missed its lab check: r²SCAN's shifts of hosts' atoms were a mean 56% off those measured for the same bonds at surfaces, at interfaces and in films, mostly too large at charged defects and too small at neutral ones, and its shifts of guests were 89% off. That of Si–H in silicon had the wrong sign, and no metal's line was checked."], "members": [{"member": "C_O–Ti_Ga(-1)", "note": "The Ga is on or near a site of its own, 2.0 Å from the nearest part of the defect, and has 5 O at 1.94 to 2.35 Å and 1 C at 1.95 Å. The site of O that holds C is of kind 1 of 3, which has 4 Ga at 1.87 to 2.07 Å in the perfect crystal. The site of Ga that holds Ti is of kind 2 of 2, which has 6 O at 1.94 to 2.07 Å in the perfect crystal.", "r²SCAN": -0.97, "HSE06": -1.01, "PBEsol": -0.91}, {"member": "N_O–Ti_Ga(0)", "note": "The Ga is on or near a site of its own, 1.9 Å from the nearest part of the defect, and has 1 N at 1.85 Å and 3 O at 1.85 to 1.88 Å. The site of O that holds N is of kind 2 of 3, which has 3 Ga at 1.84 to 1.94 Å in the perfect crystal. The site of Ga that holds Ti is of kind 2 of 2, which has 6 O at 1.94 to 2.07 Å in the perfect crystal.", "r²SCAN": -0.39, "HSE06": -0.41, "PBEsol": -0.35}], "agreement": {"margin": 0.1, "all methods": {"on_each_member's_sign": {"agree": 2, "disagree": 0}, "on_each_pair's_order": {"agree": 1, "disagree": 0}}, "HSE06 against r²SCAN": {"on_each_member's_sign": {"agree": 2, "disagree": 0}, "on_each_pair's_order": {"agree": 1, "disagree": 0}, "mean_difference": -0.03, "mean_absolute_difference_as_percent_of_the_mean_size": 4.4, "mean_absolute_difference_in_changes_between_members_as_percent_of_their_mean_size": 3.4}, "PBEsol against r²SCAN": {"on_each_member's_sign": {"agree": 2, "disagree": 0}, "on_each_pair's_order": {"agree": 1, "disagree": 0}, "mean_difference": 0.05, "mean_absolute_difference_as_percent_of_the_mean_size": 7.4, "mean_absolute_difference_in_changes_between_members_as_percent_of_their_mean_size": 3.4}}}]}